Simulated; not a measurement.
{"property": "how strain changes a point defect's energies", "host": "In0.5Ga0.5As ordered in (001) planes", "formula": "InGaAs2", "defect": "Hf on a site of Ga", "symbol": "Hf_Ga", "method": "Plane-wave PAW DFT, in a supercell of 256 sites with one k-point away from Γ, Gaussian smearing of 0.01 eV and no symmetry, at 0 K and without vibrations, dispersion or spin–orbit coupling. Each charge starts from its own lowest site, structure and spin, which a search of many sites, rebonded shapes and random moves had found in r²SCAN and HSE06, without strain. HSE06 relaxed the atoms to 0.005 eV/Å without strain, and to 0.01 at each strain of the series. DD-r²SCAN and r²SCAN each moved the atoms again, without strain. Each method has its own lattice and elastic constants, and its cutoff's middle is 390 eV in HSE06, 450 eV in DD-r²SCAN and 450 eV in r²SCAN. DD-r²SCAN is a dielectric-dependent global hybrid on r²SCAN, whose 8.0% of exact exchange is the inverse of r²SCAN's optical permittivity. Each relaxed cell was searched for lower electronic states. A strained one starts from the unstrained structure and magnetic order, so another form may come lower under strain. Dipoles come from the stress less the perfect supercell's, averaged over the defect's own symmetry. Charged formation energies have Kumagai and Oba's correction, with r²SCAN's static permittivity and its slope in the strain. Their dipoles take the band edge's own slope, in place of the program's estimated offset.", "known_error": "Against measurements, and as a share of their mean size, HSE06 missed the volumes of 12 dopants in Si, Ge, GaAs and diamond by 20% on average, the pressure shifts of 16 levels in Si, Ge, GaAs and InP by 19%, and the traceless dipoles of 6 defects in Si and diamond by 26%, with every clear sign right. Most of those levels' shifts are largely the band's own. No other host was checked, and so no oxide or nitride.", "definitions": "Strain and stress are positive in tension. The conventional cell's a lies along x and its b in the plane of x and y, and tensors are listed as xx, yy, zz, yz, xz and xy. The elastic dipole is minus the formation energy's slope in the strain, with the atoms' chemical potentials fixed. The relaxation volume is that energy's slope in the pressure, where 1 Å³ is 6.24 meV/GPa. It's the crystal's change of volume at a fixed number of sites. An atom's listed neighbours are only its nearest, and may leave out bonds that are over about a tenth longer. This ordered cell's [1 0 0] is zinc blende's [1 1 0]. A charged defect's values depend on where its electrons go, and have the Fermi level tied to the valence band's top unless they name the conduction band. Where a strain splits either edge, dipoles and slopes take its mean, while the series takes the highest valence state and the lowest conduction one. Under biaxial strain the crystal is a film on the named plane with a free face, and under uniaxial stress a bar along the named direction with free sides, both by linear elasticity. The values hold only for the printed form and its copies under the host's symmetry. Any form on an unlike site or along an unlike bond wasn't strained, though it can lie close in energy and have slopes of the other sign.", "notes": [], "host_crystal": {"space_group": "P-4m2", "a_b_c_Å": {"HSE06": [4.16, 4.16, 5.926], "DD-r²SCAN": [4.144, 4.144, 5.91], "r²SCAN": [4.153, 4.153, 5.922]}, "volume_per_atom_Å3": {"HSE06": 25.64, "DD-r²SCAN": 25.38, "r²SCAN": 25.54}, "bulk_modulus_GPa": {"HSE06": 64, "DD-r²SCAN": 66, "r²SCAN": 64}, "elastic_constants_in_HSE06_GPa": {"C11": 119, "C12": 24, "C13": 47, "C33": 100, "C44": 47, "C66": 25}, "band_gap_eV": {"HSE06": 0.61, "DD-r²SCAN": 0.67, "r²SCAN": 0.3}, "gap_under_pressure_meV_per_GPa": {"HSE06": 103.9, "DD-r²SCAN": 99.5, "r²SCAN": 96.0}, "dipole_to_add_per_unit_charge_for_the_conduction_band_in_HSE06_eV": [5.9, 5.9, 8.3, 0.0, 0.0, 0.0]}, "states": [{"charge": 1, "net_spin_μB": 0, "structure_in_HSE06": {"point_group_within_0.04_Å": "-42m", "in_words": "One Hf has 4 As at 2.60 Å, and lies on a site of Ga, which in the perfect crystal has 4 neighbours at a mean 2.49 Å.", "nearest_atoms_Å": ["Hf 0.00 0.00 0.00", "As 2.18 0.00 -1.40", "As 0.00 -2.18 1.40", "As -2.18 0.00 -1.41", "As 0.00 2.18 1.40"]}, "Bader_charges_and_volumes_in_HSE06": "Hf +1.87 e and 17.8 Å³; the perfect host's As -0.83 e and 31.3 Å³; the perfect host's Ga +0.83 e and 17.1 Å³; the perfect host's In +0.84 e and 22.9 Å³", "elastic_dipole_eV": {"HSE06": [6.5, 6.5, 2.5, 0.0, 0.0, 0.0], "DD-r²SCAN": [6.7, 6.7, 2.6, 0.0, 0.0, 0.0], "r²SCAN": [6.5, 6.5, 2.5, 0.0, 0.0, 0.0]}, "relaxation_volume_Å3": {"HSE06": 13.0, "DD-r²SCAN": 13.1, "r²SCAN": 13.1}, "relaxation_volume_with_the_Fermi_level_at_the_conduction_band_Å3": {"HSE06": 29.7, "DD-r²SCAN": 29.1, "r²SCAN": 28.5}, "slopes_of_the_formation_energy": {"meV_per_%_of_biaxial_strain": {"(0 0 1)": {"HSE06": -107, "DD-r²SCAN": -109, "r²SCAN": -105}}, "meV_per_%_of_strain_under_uniaxial_stress": {"[1 0 0]": {"HSE06": -52, "DD-r²SCAN": -54, "r²SCAN": -52}}}}], "agreement_of_the_methods": "Each of the defect's volumes and slopes has 3 methods. Of the 4 that aren't close to zero, they agree on every sign, and their range is a median 3% of the largest size.", "series_in_HSE06": {"hydrostatic_pressure": {"volume_change_%": [-1.5, 0.0, 1.5], "pressure_GPa": [1.0, 0.0, -0.92], "band_gap_eV": [0.708, 0.608, 0.509], "charge_+1": {"change_in_formation_energy_meV": [80, 0, -76], "the_same_at_the_conduction_band_meV": [180, 0, -175], "mean_distance_from_Hf_to_its_4_nearest_As_Å": [2.586, 2.595, 2.604]}}, "biaxial_strain_on_(0 0 1)": {"strain_%": [-2.0, -1.0, 0.0, 1.0, 2.0], "stress_GPa": [-2.12, -1.02, 0.0, 0.96, 1.85], "volume_change_per_unit_strain": 1.05, "band_gap_eV": [0.675, 0.645, 0.608, 0.566, 0.484], "rise_of_the_valence_top_beyond_its_mean_slope_meV": [7, 2, 0, 1, 41], "what_spin–orbit_coupling_would_add_to_that_rise_meV": [1, 0, 0, 0, -10], "charge_+1": {"change_in_formation_energy_meV": [216, 107, 0, -106, -173], "the_same_at_the_conduction_band_meV": [283, 144, 0, -148, -297], "mean_distance_from_Hf_to_its_4_nearest_As_Å": [2.582, 2.588, 2.595, 2.603, 2.609]}}, "uniaxial_stress_along_[1 0 0]": {"strain_%": [-1.0, 0.0, 1.0], "stress_GPa": [-0.99, 0.0, 0.95], "volume_change_per_unit_strain": 0.52, "band_gap_eV": [0.587, 0.608, 0.552], "rise_of_the_valence_top_beyond_its_mean_slope_meV": [39, 0, 36], "what_spin–orbit_coupling_would_add_to_that_rise_meV": [-29, 0, -25], "charge_+1": {"change_in_formation_energy_meV": [90, 0, -18], "the_same_at_the_conduction_band_meV": [69, 0, -74], "mean_distance_from_Hf_to_its_4_nearest_As_Å": [2.592, 2.595, 2.598]}}}, "run_times": ["HSE06 relaxation and search for lower states of the perfect supercell, in the DFT code (256 atoms): 104 s on one H200.", "HSE06 relaxation and search for lower states, in the DFT code (256 atoms): 109 s on one H100.", "HSE06 relaxations and searches for lower states under strain of the perfect supercell, in the DFT code, 3 runs (256 atoms): 194 to 353 s each on one H200.", "HSE06 relaxations and searches for lower states under strain, in the DFT code (256 atoms): 817 s on one H100.", "DD-r²SCAN relaxation and search for lower states of the perfect supercell, in the DFT code (256 atoms): 133 s on one H200.", "DD-r²SCAN relaxation and search for lower states, in the DFT code (256 atoms): 151 s on one H100.", "r²SCAN relaxation and search for lower states of the perfect supercell, in the DFT code (256 atoms): 312 s on 32 vCPUs (AMD EPYC).", "r²SCAN relaxation and search for lower states, in the DFT code (256 atoms): 923 s on 32 vCPUs (AMD EPYC 9755)."]}